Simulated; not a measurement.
{"material": "I4₁/a CaZnF₄(001) on Pna2₁ CdP₂(100)", "family": "junctions of semiconductors and insulators", "design": {"substrate": "CdP2", "film": "CaZnF4", "fit": 1}, "method": "One abrupt interface between two stoichiometric slabs in vacuum, at 0 K, with the film strained to the substrate. Indices are on the axes of each space group's standard setting. Each crystal was relaxed beforehand in r²SCAN+rVV10 in VASP. The learned potential PET-MAD ranked its faces and endings, and with D3 chose the arrangement, and but for magnetic metals and some other magnets set the film's thinning and inner displacements and each slab's far face, which DFT holds as they are. r²SCAN+rVV10 in our DFT code (PAW, 480 eV, dipole correction) relaxed up to 6 Å on each side of the interface, and the same atoms of each slab alone, for up to three pairs of endings. The values are those of the pair with the highest work of separation less the cost of its two cuts, which is the potential's less what the bare slabs gain in DFT. Band edges are those of the unstrained bulk crystals in HSE06, plus any spin–orbit shift from r²SCAN in VASP, lined up by the atoms' potentials in each slab's middle, and followed to the interface along any field there.", "check_against_measurements": {"summary": "The valence offsets were compared with published measurements on 103 pairs, whatever face was measured, and the conduction offsets on 40, many of them derived from measured gaps. They were 0.91 and 0.93 eV off (root mean square). Half of the valence offsets were within 0.38 eV, but 19 missed by over 1 eV, and the worst by 3.9 eV. Sorted afterwards, those with a face that is said to be made neutral by a partly filled plane, or with a warning of a field, did no better than predicting no change, and those with a gap of over 6 eV were about 1.2 eV off. The work and the dipole are unchecked. About a fifth of the library was added after this comparison: most of its magnets, ordered alloys and semimetals, every crystal of over 24 atoms, and those with Pr, Nd or a noble gas.", "properties": {"valence offset": {"bar": "missed, with a mean error in a change of 0.92 eV, against a bar of 0.35 and 1.76 for predicting no change", "least_change_taken_as_resolved": "0.95 eV"}, "conduction offset": {"bar": "missed, with a mean error in a change of 0.70 eV, against a bar of 0.35 and 1.42 for predicting no change", "least_change_taken_as_resolved": "0.95 eV"}}}, "known_limit": "Our DFT code often warns that a k-mesh, which is shifted off Γ, lacks the crystal's symmetry. For 107 bulk crystals with that warning, the HSE06 gaps were within 0.1 eV of VASP's. Its effect on the slabs is untested.", "warnings": ["Nothing tests how far the two crystals would react in time, or whether this interface could be grown. Other faces, endings or oxygen contents can give very different values."], "substrate": {"formula": "CdP2", "space_group": "Pna2_1", "lattice_lengths_A": [9.919, 5.402, 5.17], "face": "(100)", "cells_in_the_ending": 1, "outer_planes_before_relaxing": "Cd, P at 0.3 Å, P₂ at 1.5 Å, P at 2.7 Å", "on_the_relaxed_bare_face": "each element's outermost atom lies at a depth of 0.0 Å for P and 0.3 Å for Cd", "hse06_gap_eV": 2.12, "r2scan_rvv10_gap_without_spin_orbit_coupling_eV": 1.6, "spin_orbit_coupling_included": true, "bare_ionisation_energy_eV": 5.06, "bare_electron_affinity_eV": 2.94}, "film": {"formula": "CaZnF4", "space_group": "I4_1/a", "lattice_lengths_A": [5.239, 5.239, 10.921], "face": "(001)", "cells_in_the_ending": 1, "outer_planes_before_relaxing": "F₂, CaZn at 1.0 Å, F₂ at 2.0 Å, F₂ at 2.7 Å", "on_the_relaxed_bare_face": "each element's outermost atom lies at a depth of 0.0 Å for F, 0.8 Å for Zn and 1.0 Å for Ca", "note": "The lattice lengths are the unstrained crystal's, and the bare levels the strained film's.", "hse06_gap_eV": 7.82, "r2scan_rvv10_gap_without_spin_orbit_coupling_eV": 6.02, "spin_orbit_coupling_included": true, "bare_ionisation_energy_eV": 10.36, "bare_electron_affinity_eV": 2.54}, "fit": "1 cell of CaZnF₄(001) on 1 of CdP₂(100), with [010] along [001], in 27.9 Å² and 66 atoms; the film is strained by +3.1% and −1.3% in the plane and −0.4% along its normal", "values": {"valence_offset_eV": -5.79, "conduction_offset_eV": -0.08, "work_of_separation_J_per_m2": 0.49, "shortest_distance_across_A": 2.64, "interface_dipole_eV": -0.49, "alignment": "between types I and II, as the two conduction edges are nearly level"}, "standard_errors": {}, "definitions": {"valence_offset_eV": "The film's valence edge less the substrate's.", "conduction_offset_eV": "The film's conduction edge less the substrate's.", "work_of_separation_J_per_m2": "The energy to part the interface into two relaxed slabs, with the film still strained.", "shortest_distance_across_A": "The shortest distance between an atom of the substrate and one of the film.", "interface_dipole_eV": "How far joining raises the film's levels against the substrate's, from where a common vacuum level puts them."}, "search": ["the learned potential PET-MAD, with D3's dispersion, relaxed 32 placings, and has a work of separation of 0.72 J/m² for this one", "CdP₂ ends, before relaxing and in one cell of its face, in Cd, P at 0.3 Å, P₂ at 1.5 Å, P at 2.7 Å", "CaZnF₄ ends, before relaxing and in one cell of its face, in F₂, CaZn at 1.0 Å, F₂ at 2.0 Å, F₂ at 2.7 Å"], "other_endings": [], "bonding": "shortest distance across 2.64 Å (F–Cd, the film's atom first); contacts within 1.17 times their covalent radii and 0.7 Å of both atoms' shortest: Ca–P 3.6 per nm² at 3.02 Å", "structure": {"cell_A": [[5.17, 0.0, 0.0], [0.0, 5.402, 0.0], [0.0, 0.0, 51.2]], "symbols": "Cd P P P P Cd Cd P P P P Cd Cd P P P P Cd Cd P P P P Cd F F Ca Zn F F F F Ca Zn F F F F Ca Zn F F F F Ca Zn F F F F Ca Zn F F F F Ca Zn F F F F Ca Zn F F", "substrate_atoms": 24, "positions_from_the_learned_potential_A": [[2.79, 0.64, 7.03], [4.52, 2.5, 6.75], [3.41, 3.84, 8.04], [0.71, 1.5, 8.19], [1.79, 3.02, 9.3], [0.01, 4.85, 9.64], [2.59, 2.16, 11.53], [4.38, 0.32, 11.87], [3.36, 4.18, 12.99], [0.77, 1.23, 13.11], [1.79, 5.08, 14.24], [0.0, 3.24, 14.57], [2.59, 0.54, 16.49], [4.38, 2.38, 16.82], [3.36, 3.93, 17.95], [0.77, 1.48, 18.07], [1.79, 3.02, 19.2], [0.0, 4.86, 19.53], [2.59, 2.17, 21.45], [4.37, 0.32, 21.75], [3.35, 4.18, 22.88], [0.79, 1.19, 23.01], [1.89, 5.17, 24.2], [0.13, 3.3, 24.34], [1.32, 4.66, 44.45], [3.89, 1.54, 44.45], [0.02, 3.11, 43.47], [2.6, 0.4, 43.65], [3.54, 4.42, 42.63], [1.67, 1.8, 42.63], [4.29, 1.86, 41.71], [0.92, 4.37, 41.71], [2.6, 3.11, 40.8], [0.02, 0.41, 40.81], [1.38, 1.36, 39.84], [3.82, 4.86, 39.84], [3.84, 2.15, 39.04], [1.35, 4.07, 39.05], [2.6, 0.41, 38.08], [0.02, 3.11, 38.03], [0.95, 1.72, 37.08], [4.25, 4.51, 37.08], [1.67, 4.51, 36.34], [3.54, 1.72, 36.34], [0.02, 0.41, 35.34], [2.6, 3.11, 35.38], [3.94, 4.07, 34.37], [1.26, 2.15, 34.37], [1.26, 4.86, 33.6], [3.94, 1.37, 33.61], [0.02, 3.11, 32.64], [2.6, 0.41, 32.6], [3.54, 4.42, 31.64], [1.67, 1.81, 31.64], [4.24, 1.82, 30.85], [0.97, 4.41, 30.86], [2.6, 3.12, 29.93], [0.04, 0.43, 29.99], [1.21, 1.52, 28.87], [4.06, 4.69, 28.89], [3.72, 2.05, 28.1], [1.51, 4.23, 28.14], [2.52, 0.5, 27.05], [5.12, 3.26, 27.58], [0.9, 2.11, 26.27], [4.2, 4.38, 26.26]], "relaxed_positions_A": [[2.79, 0.64, 7.03], [4.52, 2.5, 6.75], [3.41, 3.84, 8.04], [0.71, 1.5, 8.19], [1.79, 3.02, 9.3], [0.01, 4.85, 9.64], [2.59, 2.16, 11.53], [4.38, 0.32, 11.87], [3.36, 4.18, 12.99], [0.77, 1.23, 13.11], [1.79, 5.08, 14.24], [0.0, 3.24, 14.57], [2.59, 0.54, 16.49], [4.38, 2.38, 16.82], [3.36, 3.93, 17.95], [0.77, 1.48, 18.07], [1.79, 3.02, 19.2], [0.0, 4.86, 19.53], [2.59, 2.15, 21.45], [4.37, 0.31, 21.78], [3.31, 4.19, 22.91], [0.79, 1.19, 23.03], [1.9, 5.2, 24.27], [0.15, 3.34, 24.22], [1.31, 4.69, 44.5], [3.88, 1.57, 44.5], [0.01, 3.14, 43.51], [2.59, 0.44, 43.69], [3.53, 4.46, 42.68], [1.66, 1.83, 42.68], [4.28, 1.89, 41.76], [0.91, 4.41, 41.76], [2.59, 3.14, 40.85], [0.01, 0.44, 40.86], [1.37, 1.4, 39.89], [3.81, 4.89, 39.89], [3.83, 2.19, 39.09], [1.34, 4.1, 39.09], [2.59, 0.44, 38.12], [0.01, 3.14, 38.08], [0.94, 1.75, 37.12], [4.24, 4.54, 37.12], [1.66, 4.54, 36.38], [3.53, 1.75, 36.39], [0.0, 0.44, 35.38], [2.59, 3.14, 35.42], [3.93, 4.1, 34.41], [1.25, 2.19, 34.42], [1.25, 4.89, 33.65], [3.93, 1.4, 33.66], [0.01, 3.14, 32.69], [2.59, 0.44, 32.64], [3.53, 4.45, 31.68], [1.66, 1.84, 31.68], [4.24, 1.85, 30.93], [0.95, 4.45, 30.95], [2.59, 3.15, 29.95], [0.02, 0.45, 29.99], [1.29, 1.5, 28.99], [3.91, 4.82, 28.98], [3.75, 2.12, 28.18], [1.41, 4.26, 28.24], [2.54, 0.5, 27.14], [5.14, 3.25, 27.47], [0.99, 2.06, 26.38], [4.16, 4.45, 26.36]], "largest_force_eV_per_A": 0.044}, "run_times": ["structure search with the learned potential PET-MAD and D3 (66 atoms): 123 s on 16 vCPUs (Intel Xeon).", "r²SCAN+rVV10 potentials and edges of a bulk crystal in our DFT code, 2 runs (12 atoms): 7 to 9 s each on 16 vCPUs (AMD EPYC).", "HSE06 band edges of a bulk crystal in our DFT code, 2 runs (12 atoms): 11 to 13 s each on 16 vCPUs (AMD EPYC).", "r²SCAN+rVV10 relaxation of a slab in our DFT code, 3 runs (24 to 66 atoms): 25 to 180 s each on 16 vCPUs (AMD EPYC).", "r²SCAN+rVV10 single point of a slab in our DFT code, 3 runs (24 to 66 atoms): 14 to 40 s each on 16 vCPUs (AMD EPYC)."]}